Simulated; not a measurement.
{"material": "Fd-3m YRh₂(110) on F-43m GaN(110)", "family": "metals on semiconductors and insulators", "design": {"substrate": "GaN F-43m", "film": "YRh2", "fit": 1}, "method": "One abrupt interface between two stoichiometric slabs in vacuum, at 0 K, with the film strained to the substrate. Indices are on the axes of each space group's standard setting. Each crystal was relaxed beforehand in r²SCAN+rVV10 in VASP. The learned potential PET-MAD ranked its faces and endings, and with D3 chose the arrangement, and but for magnetic metals and some other magnets set the film's thinning and inner displacements and each slab's far face, which DFT holds as they are. r²SCAN+rVV10 in our DFT code (PAW, 480 eV, dipole correction) relaxed up to 6 Å on each side of the interface, and the same atoms of each slab alone, for up to three pairs of endings. The values are those of the pair with the highest work of separation less the cost of its two cuts, which is the potential's less what the bare slabs gain in DFT. Band edges are those of the unstrained bulk crystals in HSE06, plus any spin–orbit shift from r²SCAN in VASP, lined up by the atoms' potentials in each slab's middle, and followed to the interface along any field there.", "check_against_measurements": {"summary": "The barriers were compared with published measurements on 249 pairs, whatever face was measured and with a pair's two barriers related by its measured gap, and were 0.45 eV off for electrons and 0.53 for holes (root mean square), with the largest misses on wide gaps. Their differences between two substrates under one metal beat predicting none, though for electrons only narrowly without the gaps of over 5 eV, but those between two metals on one substrate didn't: they were 0.44 eV off against 0.38, though 70% of those measured at 0.2 eV or more had the right sign. The works were compared with those of 62 pairs, mostly from liquid drops on ceramics or glass and then raised by 28% (the median by which the solid metals' calculated surface energies exceed their liquids' measured surface tensions), and were 0.76 J/m² too high on average, most of all on nitrides, SiC and diamond, and their differences were worse than predicting none (1.04 against 0.54 J/m²). The dipole is unchecked. Where two metals' barriers were calculated to differ by 0.65 eV or more, the measured difference was typically a third of that, so a ranking of metals is the calculation's, and may not hold in real contacts. The 25 electron barriers that were calculated at 0.6 eV or less, with 1.5 eV or more for holes, were 0.5 eV too low on average. About a fifth of the library was added after this comparison: most of its magnets, ordered alloys and semimetals, every crystal of over 24 atoms, and those with Pr, Nd or a noble gas. Eleven electron barriers with those metals, seven of them Cr's, were then 0.77 eV off, or 0.43 without Cr on BN, which was 2.2 eV too low. Three more were stopped unfinished.", "properties": {"electron barrier": {"bar": "missed, with an error in a change of substrate of 0.63 eV, against a bar of 0.40 and 1.31 for predicting no change", "least_change_taken_as_resolved": "0.65 eV"}, "hole barrier": {"bar": "missed, with an error in a change of substrate of 0.80 eV, against a bar of 0.40 and 1.71 for predicting no change", "least_change_taken_as_resolved": "0.8 eV"}}, "failed": {"a barrier's change between two metals on one substrate": "an error of 0.44 eV, against a bar of 0.40 and 0.38 for predicting no change", "work of separation": "an error in a change of 1.04 J/m², against a bar of 0.45 and 0.54 for predicting no change"}}, "known_limit": "Against measurements of liquid metals on crystals with a gap, this method's works of separation did worse than predicting no change. They are those of ideal, clean faces, and can be many times the measured ones, above all on diamond, SiC and nitrides. Our DFT code often warns that a k-mesh, which is shifted off Γ, lacks the crystal's symmetry. For 107 bulk crystals with that warning, the HSE06 gaps were within 0.1 eV of VASP's. Its effect on the slabs is untested.", "warnings": ["Nothing tests how far the two crystals would react in time, or whether this interface could be grown. Other faces, endings or oxygen contents can give very different values."], "substrate": {"formula": "GaN", "space_group": "F-43m", "lattice_lengths_A": [4.497, 4.497, 4.497], "face": "(110)", "cells_in_the_ending": 1, "outer_planes_before_relaxing": "GaN, GaN at 1.6 Å", "on_the_relaxed_bare_face": "each element's outermost atom lies at a depth of 0.0 Å for N and 0.2 Å for Ga", "hse06_gap_eV": 3.0, "r2scan_rvv10_gap_without_spin_orbit_coupling_eV": 2.14, "spin_orbit_coupling_included": true, "bare_ionisation_energy_eV": 6.66, "bare_electron_affinity_eV": 3.66}, "film": {"formula": "YRh2", "space_group": "Fd-3m", "lattice_lengths_A": [7.482, 7.482, 7.482], "face": "(110)", "cells_in_the_ending": 1, "outer_planes_before_relaxing": "Rh₂, Y₂Rh₂ at 1.3 Å, Rh₂ at 2.6 Å", "on_the_relaxed_bare_face": "each element's outermost atom lies at a depth of 0.0 Å for Rh and 0.9 Å for Y", "note": "The lattice lengths are the unstrained crystal's, and the bare levels the strained film's.", "bare_work_function_eV": 4.2}, "fit": "1 cell of YRh₂(110) on 3 of GaN(110), with [1-10] along [1-1-2], in 42.9 Å² and 102 atoms; the film is strained by +4.1% and +4.1% in the plane and −3.7% along its normal", "values": {"electron_barrier_eV": 0.98, "hole_barrier_eV": 2.02, "work_of_separation_J_per_m2": 2.88, "shortest_distance_across_A": 2.05, "interface_dipole_eV": -0.44}, "standard_errors": {"electron_barrier_eV": 0.08, "hole_barrier_eV": 0.08, "interface_dipole_eV": 0.4}, "definitions": {"electron_barrier_eV": "The substrate's conduction edge less the Fermi level.", "hole_barrier_eV": "The Fermi level less the substrate's valence edge.", "work_of_separation_J_per_m2": "The energy to part the interface into two relaxed slabs, with the film still strained.", "shortest_distance_across_A": "The shortest distance between an atom of the substrate and one of the film.", "interface_dipole_eV": "How far joining raises the film's levels against the substrate's, from where a common vacuum level puts them.", "standard_errors": "Rough allowances for tied endings, a field in a slab, charge in r²SCAN's bands or a semimetal's gap on the k-mesh. They aren't statistical, and leave out the method's own error."}, "search": ["the learned potential PET-MAD, with D3's dispersion, relaxed 32 placings of 3 pairs of endings, and has a work of separation of 2.87 J/m² for this one", "GaN ends, before relaxing and in one cell of its face, in GaN, GaN at 1.6 Å", "YRh₂ ends, before relaxing and in one cell of its face, in Rh₂, Y₂Rh₂ at 1.3 Å, Rh₂ at 2.6 Å"], "other_endings": ["in the same DFT with YRh₂ ending in Y₂Rh₂, Rh₂ at 1.3 Å, Y₂Rh₂ at 2.6 Å, which ranks 0.01 J/m² behind: electron barrier 1.13 eV, hole barrier 1.87 eV, dipole −1.25 eV and work of separation 2.88 J/m², with a bare work function of 3.54 eV for YRh₂ and Rh–N nearest across (its joined cell's furthest atom, of Rh, moved 0.51 Å)", "in the same DFT with YRh₂ ending in Rh, Y₂Rh₂ at 1.3 Å, Rh₂ at 2.6 Å (the cut goes through a plane of Rh₂, and leaves it partly filled, with Rh), which ranks 0.37 J/m² behind: electron barrier 0.94 eV, hole barrier 2.06 eV, dipole −0.61 eV and work of separation 2.50 J/m², with a bare work function of 3.99 eV for YRh₂ and Rh–N nearest across (its joined cell's furthest atom, of Rh, moved 0.57 Å)", "another pair of endings ties with the first, in this ranking or in the potential's alone, so its values could have come first"], "bonding": "shortest distance across 2.05 Å (Rh–N, the film's atom first); contacts within 1.17 times their covalent radii and 0.7 Å of both atoms' shortest: Rh–N 4.7 per nm² at 2.05–2.11 Å, Y–N 4.7 per nm² at 2.27–2.59 Å, Rh–Ga 9.3 per nm² at 2.43–2.95 Å, Y–Ga 4.7 per nm² at 2.99–3.06 Å", "structure": {"cell_A": [[3.18, 4.497, 0.0], [-6.359, 4.497, 0.0], [0.0, 0.0, 43.2]], "symbols": "Ga N Ga N Ga N Ga N Ga N Ga N Ga N Ga N Ga N Ga N Ga N Ga N Ga N Ga N Ga N Ga N Ga N Ga N Ga N Ga N Ga N Ga N Ga N Ga N Ga N Ga N Ga N Ga N Ga N Ga N Ga N Ga N Ga N Ga N Ga N Ga N Y Y Rh Rh Rh Rh Y Y Rh Rh Rh Rh Y Y Rh Rh Rh Rh Y Y Rh Rh Rh Rh Y Y Rh Rh Rh Rh", "substrate_atoms": 72, "positions_from_the_learned_potential_A": [[-1.59, 6.96, 6.83], [-3.18, 3.36, 6.6], [-3.18, 4.51, 8.16], [-1.59, 5.61, 8.2], [-1.59, 6.75, 9.81], [-3.18, 7.88, 9.79], [-3.18, 4.5, 11.38], [-1.59, 5.62, 11.38], [-1.59, 6.74, 12.97], [-3.18, 7.87, 12.97], [-0.0, 4.5, 14.56], [-1.59, 5.62, 14.56], [-1.59, 6.74, 16.15], [-3.18, 3.37, 16.15], [-3.18, 4.5, 17.74], [-1.59, 5.62, 17.74], [-1.59, 6.75, 19.31], [-3.18, 7.86, 19.31], [-3.18, 4.5, 20.92], [-1.59, 5.6, 20.88], [-1.61, 6.77, 22.41], [-3.2, 7.87, 22.41], [-3.14, 4.35, 24.15], [-1.7, 5.66, 23.97], [1.59, 2.47, 6.83], [-3.18, 7.86, 6.6], [0.0, 0.02, 8.16], [-4.77, 5.61, 8.2], [1.59, 2.26, 9.81], [0.0, 3.38, 9.79], [0.0, 0.0, 11.38], [-4.77, 5.62, 11.38], [1.59, 2.25, 12.97], [0.0, 3.37, 12.97], [-3.18, 4.5, 14.56], [-4.77, 5.62, 14.56], [1.59, 2.25, 16.15], [-3.18, 7.87, 16.15], [0.0, 0.0, 17.74], [-4.77, 5.62, 17.74], [-4.76, 6.74, 19.33], [0.0, 3.36, 19.33], [-0.0, 0.02, 20.86], [-4.77, 5.63, 20.93], [-4.76, 6.74, 22.55], [-0.0, 3.37, 22.53], [-6.28, 4.47, 23.98], [-4.71, 5.6, 24.13], [-1.59, 2.47, 6.83], [0.0, 3.36, 6.6], [0.0, 4.51, 8.16], [1.59, 5.61, 8.2], [-1.59, 2.26, 9.81], [-3.18, 3.38, 9.79], [-0.0, 4.5, 11.38], [-1.59, 1.12, 11.38], [-1.59, 2.25, 12.97], [-3.18, 3.37, 12.97], [3.18, 4.5, 14.56], [1.59, 5.62, 14.56], [-1.59, 2.25, 16.15], [-0.0, 3.37, 16.15], [-0.0, 4.5, 17.74], [-1.59, 1.12, 17.74], [-1.6, 2.25, 19.32], [-3.18, 3.37, 19.33], [0.0, 4.49, 20.91], [1.58, 5.62, 20.93], [-1.58, 2.23, 22.52], [-3.18, 3.33, 22.49], [-0.12, 4.61, 24.08], [1.62, 5.51, 24.19], [-4.73, 5.48, 36.59], [1.46, 4.48, 36.6], [-3.23, 2.73, 36.48], [-1.63, 4.98, 36.48], [-2.51, 7.28, 35.63], [-0.77, 2.67, 35.63], [-0.11, 5.59, 34.12], [-3.16, 4.37, 34.11], [1.54, 2.73, 34.24], [-0.05, 0.48, 34.24], [-0.84, 2.73, 33.03], [-2.43, 7.23, 33.03], [-4.85, 5.57, 31.68], [1.57, 4.4, 31.68], [-3.23, 2.73, 31.68], [-1.64, 4.98, 31.68], [-2.43, 7.23, 30.41], [-0.84, 2.74, 30.41], [-0.08, 5.59, 29.17], [-3.19, 4.42, 29.1], [1.54, 2.75, 29.12], [-0.03, 0.48, 29.13], [-0.84, 2.66, 27.86], [-2.44, 7.29, 27.84], [-4.73, 5.57, 26.43], [1.55, 4.49, 26.58], [-3.26, 2.93, 26.58], [-1.43, 4.97, 26.72], [-2.33, 7.08, 25.34], [-1.0, 2.67, 25.35]], "relaxed_positions_A": [[-1.59, 6.96, 6.83], [-3.18, 3.36, 6.6], [-3.18, 4.51, 8.16], [-1.59, 5.61, 8.2], [-1.59, 6.75, 9.81], [-3.18, 7.88, 9.79], [-3.18, 4.5, 11.38], [-1.59, 5.62, 11.38], [-1.59, 6.74, 12.97], [-3.18, 7.87, 12.97], [0.0, 4.5, 14.56], [-1.59, 5.62, 14.56], [-1.59, 6.74, 16.15], [-3.18, 3.37, 16.15], [-3.18, 4.5, 17.74], [-1.59, 5.62, 17.74], [-1.59, 6.74, 19.32], [-3.18, 7.86, 19.31], [-3.18, 4.49, 20.93], [-1.59, 5.6, 20.89], [-1.61, 6.75, 22.44], [-3.19, 7.87, 22.42], [-3.16, 4.32, 24.19], [-1.7, 5.63, 23.99], [1.59, 2.47, 6.83], [-3.18, 7.86, 6.6], [0.0, 0.02, 8.16], [-4.77, 5.61, 8.2], [1.59, 2.26, 9.81], [0.0, 3.38, 9.79], [0.0, 0.0, 11.38], [-4.77, 5.62, 11.38], [1.59, 2.25, 12.97], [0.0, 3.37, 12.97], [-3.18, 4.5, 14.56], [-4.77, 5.62, 14.56], [1.59, 2.25, 16.15], [-3.18, 7.87, 16.15], [0.0, 0.0, 17.74], [-4.77, 5.62, 17.74], [-4.76, 6.74, 19.33], [0.0, 3.36, 19.33], [-0.0, 0.02, 20.87], [-4.76, 5.62, 20.93], [-4.75, 6.74, 22.55], [-0.0, 3.36, 22.52], [-6.29, 4.47, 24.02], [-4.71, 5.62, 24.12], [-1.59, 2.47, 6.83], [0.0, 3.36, 6.6], [0.0, 4.51, 8.16], [1.59, 5.61, 8.2], [-1.59, 2.26, 9.81], [-3.18, 3.38, 9.79], [0.0, 4.5, 11.38], [-1.59, 1.12, 11.38], [-1.59, 2.25, 12.97], [-3.18, 3.37, 12.97], [3.18, 4.5, 14.56], [1.59, 5.62, 14.56], [-1.59, 2.25, 16.15], [0.0, 3.37, 16.15], [0.0, 4.5, 17.74], [-1.59, 1.12, 17.74], [-1.6, 2.25, 19.33], [-3.18, 3.37, 19.33], [-0.0, 4.48, 20.91], [1.58, 5.62, 20.92], [-1.59, 2.22, 22.53], [-3.18, 3.32, 22.51], [-0.11, 4.57, 24.08], [1.61, 5.53, 24.17], [-4.74, 5.53, 36.6], [1.45, 4.52, 36.6], [-3.24, 2.77, 36.48], [-1.64, 5.02, 36.48], [-2.51, 7.32, 35.63], [-0.78, 2.71, 35.63], [-0.12, 5.63, 34.12], [-3.17, 4.41, 34.12], [1.53, 2.77, 34.25], [-0.05, 0.52, 34.25], [-0.85, 2.77, 33.04], [-2.44, 7.27, 33.04], [-4.86, 5.61, 31.69], [1.57, 4.44, 31.69], [-3.24, 2.77, 31.69], [-1.64, 5.02, 31.69], [-2.44, 7.27, 30.41], [-0.85, 2.78, 30.41], [-0.1, 5.62, 29.16], [-3.19, 4.47, 29.09], [1.53, 2.77, 29.14], [-0.03, 0.52, 29.15], [-0.9, 2.69, 27.91], [-2.43, 7.37, 27.85], [-4.72, 5.63, 26.39], [1.56, 4.55, 26.56], [-3.25, 3.02, 26.55], [-1.36, 5.04, 26.71], [-2.36, 7.05, 25.31], [-0.98, 2.67, 25.36]], "largest_force_eV_per_A": 0.058}, "run_times": ["structure search with the learned potential PET-MAD and D3 (102 atoms): 328 s on 16 vCPUs (AMD EPYC).", "r²SCAN+rVV10 potentials and edges of a bulk crystal in our DFT code (2 atoms): 6 s on 16 vCPUs (AMD EPYC).", "HSE06 band edges of a bulk crystal in our DFT code (2 atoms): 4 s on 16 vCPUs (AMD EPYC).", "r²SCAN+rVV10 relaxation of a slab in our DFT code, 7 runs (30 to 102 atoms): 48 to 268 s each on 16 vCPUs (AMD EPYC, Intel Xeon).", "r²SCAN+rVV10 single point of a slab in our DFT code, 7 runs (30 to 102 atoms): 46 to 615 s each on 16 vCPUs (AMD EPYC, Intel Xeon)."]}